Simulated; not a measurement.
{"series": "Paramagnetic pairs with C on a site of N in β-Si₃N₄, at the charge 0", "what_changes": "its partner (a small v is a vacancy)", "about": "These values are gathered from the members' own records, and the series may have further members that aren't given here. A pair of members is compared in the methods that have both. The methods disagree on it if two put it in opposite orders, each by more than any stated margin, and it's otherwise too close to tell if one is within that margin. Signs are counted likewise. A percentage is null where the mean size is within the margin. Agreement between methods doesn't show that they're right.", "quantities": [{"quantity": "the principal hyperfine coupling of ¹⁴N, for the shell and along the axis where it's largest in HSE06, in MHz", "methods_and_checks": ["These are calculated by DFT in VASP, in HSE06, a dielectric-dependent PBE0, r²SCAN and PBEsol, all at HSE06's static structure, with no spin–orbit coupling. Even in the hybrids, a small isotropic part can be off by tens of per cent or more for that reason, as each record's tests on radicals show. Each cell has one k-point. For the same spin density a coupling goes as 1/S. Against measured couplings, HSE06's median error in size was 7% for nuclei other than transition-metal guests' own, which passed our check, and 39% for those, which missed it: d³ and d⁵ ions were too small, and the d⁷ and d⁸ ions of Co, Ni and Cu too large."], "members": [{"member": "C_Si, S = 1/2", "note": "on site 1 of N's 2 kinds (3 Si at a mean 1.73 Å in the crystal)", "HSE06": 13.7, "DD-PBE0": 13.7, "r²SCAN": 14.4, "PBEsol": 13.3}, {"member": "Ge_Si, S = 1/2", "note": "on site 1 of N's 2 kinds (3 Si at a mean 1.73 Å in the crystal)", "HSE06": 14.6, "DD-PBE0": 14.5, "r²SCAN": 16.7, "PBEsol": 14.5}, {"member": "Mg_Si, S = 1/2", "note": "on site 1 of N's 2 kinds (3 Si at a mean 1.73 Å in the crystal)", "HSE06": 15.9, "DD-PBE0": 15.8, "r²SCAN": 17.3, "PBEsol": 15.1}, {"member": "O_i, S = 1/2", "note": "on site 2 of N's 2 kinds (3 Si at a mean 1.74 Å in the crystal)", "HSE06": 6.86, "DD-PBE0": 6.86, "r²SCAN": 8.14, "PBEsol": 7.76}], "agreement": {"margin": 1.0, "all methods": {"on_each_member's_sign": {"agree": 4, "disagree": 0}, "on_each_pair's_order": {"agree": 4, "disagree": 0, "too_close_to_tell": 2}}, "DD-PBE0 against HSE06": {"on_each_member's_sign": {"agree": 4, "disagree": 0}, "on_each_pair's_order": {"agree": 5, "disagree": 0, "too_close_to_tell": 1}, "mean_difference": -0.05, "mean_absolute_difference_as_percent_of_the_mean_size": 0.4, "mean_absolute_difference_in_changes_between_members_as_percent_of_their_mean_size": 1.4}, "r²SCAN against HSE06": {"on_each_member's_sign": {"agree": 4, "disagree": 0}, "on_each_pair's_order": {"agree": 4, "disagree": 0, "too_close_to_tell": 2}, "mean_difference": 1.37, "mean_absolute_difference_as_percent_of_the_mean_size": 10.7, "mean_absolute_difference_in_changes_between_members_as_percent_of_their_mean_size": 15.4}, "PBEsol against HSE06": {"on_each_member's_sign": {"agree": 4, "disagree": 0}, "on_each_pair's_order": {"agree": 4, "disagree": 0, "too_close_to_tell": 2}, "mean_difference": -0.1, "mean_absolute_difference_as_percent_of_the_mean_size": 4.3, "mean_absolute_difference_in_changes_between_members_as_percent_of_their_mean_size": 19.3}}}, {"quantity": "the principal hyperfine coupling of ²⁹Si, for the shell and along the axis where it's largest in HSE06, in MHz", "methods_and_checks": ["These are calculated by DFT in VASP, in HSE06, a dielectric-dependent PBE0, r²SCAN and PBEsol, all at HSE06's static structure, with no spin–orbit coupling. Even in the hybrids, a small isotropic part can be off by tens of per cent or more for that reason, as each record's tests on radicals show. Each cell has one k-point. For the same spin density a coupling goes as 1/S. Against measured couplings, HSE06's median error in size was 7% for nuclei other than transition-metal guests' own, which passed our check, and 39% for those, which missed it: d³ and d⁵ ions were too small, and the d⁷ and d⁸ ions of Co, Ni and Cu too large."], "members": [{"member": "C_Si, S = 1/2", "note": "on site 1 of N's 2 kinds (3 Si at a mean 1.73 Å in the crystal)", "HSE06": 46.0, "DD-PBE0": 46.0, "r²SCAN": 46.1, "PBEsol": 36.8}, {"member": "Ge_Si, S = 1/2", "note": "on site 1 of N's 2 kinds (3 Si at a mean 1.73 Å in the crystal)", "HSE06": 39.7, "DD-PBE0": 39.6, "r²SCAN": 40.6, "PBEsol": 31.4}, {"member": "Mg_Si, S = 1/2", "note": "on site 1 of N's 2 kinds (3 Si at a mean 1.73 Å in the crystal)", "HSE06": -38.7, "DD-PBE0": -38.9, "r²SCAN": -42.9, "PBEsol": -40.3}, {"member": "O_i, S = 1/2", "note": "on site 2 of N's 2 kinds (3 Si at a mean 1.74 Å in the crystal)", "HSE06": -134.0, "DD-PBE0": -134.0, "r²SCAN": -133.0, "PBEsol": -124.0}], "agreement": {"margin": 1.0, "all methods": {"on_each_member's_sign": {"agree": 4, "disagree": 0}, "on_each_pair's_order": {"agree": 6, "disagree": 0}}, "DD-PBE0 against HSE06": {"on_each_member's_sign": {"agree": 4, "disagree": 0}, "on_each_pair's_order": {"agree": 6, "disagree": 0}, "mean_difference": -0.075, "mean_absolute_difference_as_percent_of_the_mean_size": 0.1, "mean_absolute_difference_in_changes_between_members_as_percent_of_their_mean_size": 0.1}, "r²SCAN against HSE06": {"on_each_member's_sign": {"agree": 4, "disagree": 0}, "on_each_pair's_order": {"agree": 6, "disagree": 0}, "mean_difference": -0.55, "mean_absolute_difference_as_percent_of_the_mean_size": 2.4, "mean_absolute_difference_in_changes_between_members_as_percent_of_their_mean_size": 2.7}, "PBEsol against HSE06": {"on_each_member's_sign": {"agree": 4, "disagree": 0}, "on_each_pair's_order": {"agree": 6, "disagree": 0}, "mean_difference": -2.28, "mean_absolute_difference_as_percent_of_the_mean_size": 11.3, "mean_absolute_difference_in_changes_between_members_as_percent_of_their_mean_size": 10.4}}}]}